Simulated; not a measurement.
{"series": "Wet etching by HF₂⁻, with 3 further water molecules: Sn(OH)–OSn(OH)₂CH₃, with OH or CH₃ on the centre", "what_changes": "the number of CH₃ groups on the centre", "about": "These values are gathered from the members' own records, and the series may have further members that aren't given here. A pair of members is compared in the methods that have both. The methods disagree on it if two put it in opposite orders, each by more than any stated margin, and it's otherwise too close to tell if one is within that margin. Signs are counted likewise. A percentage is null where the mean size is within the margin. Agreement between methods doesn't show that they're right.", "quantities": [{"quantity": "the free-energy barrier at 25 °C, in kJ/mol, as the largest rise from the separate reactants, their complex or an intermediate", "methods_and_checks": ["Each cluster is a free molecule, whose name gives the bond that breaks after a dash, or as atoms 1 and 2 of its SMILES, and one step's rate isn't a film's etch rate. The functionals' values are def2-TZVPD single points by PySCF 2.15.1, in SMD water unless another continuum is named, on B3LYP-D4's structures, which a learned potential proposed, and with B3LYP-D4's vibrations. Any CCSD(T) is Psi4 1.11's DLPNO, with MP2's correction to the basis limit and ωB97M-V's solvation. The separate reactants are the cluster alone, and the etchant with its waters, each at 1 mol/L but for water, which is pure. Every method's barrier is along the path whose top is the lowest found by ωB97M-V, though it may start from a minimum beside that path, and every method's highest free energy is on that same path, which needn't be the lowest by the other methods. These calculations missed their check against measurements. ωB97M-V's barriers are 13 kJ/mol (17%) off on average for molecules in water, and order 49 of 53 clearly different pairs rightly, but its differences are about as far off as the measured ones are large. Against films' etch rates it's 27 kJ/mol (30%) off for Si, Ge and their compounds, and 44 (54%) too low for metals' oxides. It orders only 24 of 35 clear pairs of films rightly, and wrongly makes nitride faster than silica in dilute HF, and Ge slower than Si in H₂O₂.", "A metal starts with at most four neighbours here, fewer than it has in many solids, and so may react far more easily than its film. Its levels include its uptake of water, which is taken to be fast, so they aren't like for like with a nonmetal's. It can take up only the case's own few waters, which it shares with any second metal, so it may still have too few."], "members": [{"member": "Sn(OH)₃–OSn(OH)₂CH₃", "note": "Binding first.", "ωB97M-V": 42.8, "PBE0-D3(BJ)": 42.4, "r²SCAN-D4": 43.8, "LC-ωPBE-D3(BJ)": 47.2, "ωB97M-V in C-PCM": 48.5}, {"member": "Sn(CH₃)(OH)₂–OSn(OH)₂CH₃", "note": "Binding first.", "ωB97M-V": 26.7, "PBE0-D3(BJ)": 25.8, "r²SCAN-D4": 33.9, "LC-ωPBE-D3(BJ)": 27.7, "ωB97M-V in C-PCM": 34.0}, {"member": "Sn(CH₃)₂(OH)–OSn(OH)₂CH₃", "note": "Binding first.", "ωB97M-V": 43.3, "PBE0-D3(BJ)": 38.0, "r²SCAN-D4": 37.9, "LC-ωPBE-D3(BJ)": 41.4, "ωB97M-V in C-PCM": 44.0}], "agreement": {"margin": 4.0, "all methods": {"on_each_member's_sign": {"agree": 3, "disagree": 0}, "on_each_pair's_order": {"agree": 1, "disagree": 0, "too_close_to_tell": 2}}, "PBE0-D3(BJ) against ωB97M-V": {"on_each_member's_sign": {"agree": 3, "disagree": 0}, "on_each_pair's_order": {"agree": 2, "disagree": 0, "too_close_to_tell": 1}, "mean_difference": -2.2, "mean_absolute_difference_as_percent_of_the_mean_size": 5.9, "mean_absolute_difference_in_changes_between_members_as_percent_of_their_mean_size": 29.5}, "r²SCAN-D4 against ωB97M-V": {"on_each_member's_sign": {"agree": 3, "disagree": 0}, "on_each_pair's_order": {"agree": 1, "disagree": 0, "too_close_to_tell": 2}, "mean_difference": 0.933, "mean_absolute_difference_as_percent_of_the_mean_size": 12.1, "mean_absolute_difference_in_changes_between_members_as_percent_of_their_mean_size": 75.9}, "LC-ωPBE-D3(BJ) against ωB97M-V": {"on_each_member's_sign": {"agree": 3, "disagree": 0}, "on_each_pair's_order": {"agree": 2, "disagree": 0, "too_close_to_tell": 1}, "mean_difference": 1.17, "mean_absolute_difference_as_percent_of_the_mean_size": 6.5, "mean_absolute_difference_in_changes_between_members_as_percent_of_their_mean_size": 38.0}, "ωB97M-V in C-PCM against ωB97M-V": {"on_each_member's_sign": {"agree": 3, "disagree": 0}, "on_each_pair's_order": {"agree": 2, "disagree": 0, "too_close_to_tell": 1}, "mean_difference": 4.57, "mean_absolute_difference_as_percent_of_the_mean_size": 12.1, "mean_absolute_difference_in_changes_between_members_as_percent_of_their_mean_size": 39.8}}}, {"quantity": "the path's highest free energy above the separate reactants at 25 °C, in kJ/mol", "methods_and_checks": ["Each cluster is a free molecule, whose name gives the bond that breaks after a dash, or as atoms 1 and 2 of its SMILES, and one step's rate isn't a film's etch rate. The functionals' values are def2-TZVPD single points by PySCF 2.15.1, in SMD water unless another continuum is named, on B3LYP-D4's structures, which a learned potential proposed, and with B3LYP-D4's vibrations. Any CCSD(T) is Psi4 1.11's DLPNO, with MP2's correction to the basis limit and ωB97M-V's solvation. The separate reactants are the cluster alone, and the etchant with its waters, each at 1 mol/L but for water, which is pure. Every method's barrier is along the path whose top is the lowest found by ωB97M-V, though it may start from a minimum beside that path, and every method's highest free energy is on that same path, which needn't be the lowest by the other methods. These calculations missed their check against measurements. ωB97M-V's barriers are 13 kJ/mol (17%) off on average for molecules in water, and order 49 of 53 clearly different pairs rightly, but its differences are about as far off as the measured ones are large. Against films' etch rates it's 27 kJ/mol (30%) off for Si, Ge and their compounds, and 44 (54%) too low for metals' oxides. It orders only 24 of 35 clear pairs of films rightly, and wrongly makes nitride faster than silica in dilute HF, and Ge slower than Si in H₂O₂.", "A metal starts with at most four neighbours here, fewer than it has in many solids, and so may react far more easily than its film. Its levels include its uptake of water, which is taken to be fast, so they aren't like for like with a nonmetal's. It can take up only the case's own few waters, which it shares with any second metal, so it may still have too few."], "members": [{"member": "Sn(OH)₃–OSn(OH)₂CH₃", "ωB97M-V": -7.4, "PBE0-D3(BJ)": 5.5, "r²SCAN-D4": -28.3, "LC-ωPBE-D3(BJ)": -0.4, "ωB97M-V in C-PCM": -23.3}, {"member": "Sn(CH₃)(OH)₂–OSn(OH)₂CH₃", "ωB97M-V": 6.8, "r²SCAN-D4": -10.4, "LC-ωPBE-D3(BJ)": 15.5, "ωB97M-V in C-PCM": -12.0}, {"member": "Sn(CH₃)₂(OH)–OSn(OH)₂CH₃", "ωB97M-V": 21.7, "PBE0-D3(BJ)": 26.8, "r²SCAN-D4": 8.3, "LC-ωPBE-D3(BJ)": 25.8, "ωB97M-V in C-PCM": 13.7}]}]}